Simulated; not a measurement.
{"material": "Pnma Sb₂S₃(100) on Pnma MoO₃(100)", "family": "junctions of semiconductors and insulators", "design": {"substrate": "MoO3", "film": "Sb2S3", "fit": 1}, "method": "One abrupt interface between two stoichiometric slabs in vacuum, at 0 K, with the film strained to the substrate. Indices are on the axes of each space group's standard setting. Each crystal was relaxed beforehand in r²SCAN+rVV10 in VASP. The learned potential PET-MAD ranked its faces and endings, and with D3 chose the arrangement, and but for magnetic metals and some other magnets set the film's thinning and inner displacements and each slab's far face, which DFT holds as they are. r²SCAN+rVV10 in our DFT code (PAW, 480 eV, dipole correction) relaxed up to 6 Å on each side of the interface, and the same atoms of each slab alone, for up to three pairs of endings. The values are those of the pair with the highest work of separation less the cost of its two cuts, which is the potential's less what the bare slabs gain in DFT. Band edges are those of the unstrained bulk crystals in HSE06, plus any spin–orbit shift from r²SCAN in VASP, lined up by the atoms' potentials in each slab's middle, and followed to the interface along any field there.", "check_against_measurements": {"summary": "The valence offsets were compared with published measurements on 103 pairs, whatever face was measured, and the conduction offsets on 40, many of them derived from measured gaps. They were 0.91 and 0.93 eV off (root mean square). Half of the valence offsets were within 0.38 eV, but 19 missed by over 1 eV, and the worst by 3.9 eV. Sorted afterwards, those with a face that is said to be made neutral by a partly filled plane, or with a warning of a field, did no better than predicting no change, and those with a gap of over 6 eV were about 1.2 eV off. The work and the dipole are unchecked. About a fifth of the library was added after this comparison: most of its magnets, ordered alloys and semimetals, every crystal of over 24 atoms, and those with Pr, Nd or a noble gas.", "properties": {"valence offset": {"bar": "missed, with a mean error in a change of 0.92 eV, against a bar of 0.35 and 1.76 for predicting no change", "least_change_taken_as_resolved": "0.95 eV"}, "conduction offset": {"bar": "missed, with a mean error in a change of 0.70 eV, against a bar of 0.35 and 1.42 for predicting no change", "least_change_taken_as_resolved": "0.95 eV"}}}, "warnings": ["Nothing tests how far the two crystals would react in time, or whether this interface could be grown. Other faces, endings or oxygen contents can give very different values."], "caution": "Some of these results are doubtful; see the notes after them.", "substrate": {"formula": "MoO3", "space_group": "Pnma", "lattice_lengths_A": [13.616, 3.687, 3.901], "face": "(100)", "cells_in_the_ending": 1, "outer_planes_before_relaxing": "O, MoO at 1.8 Å, O at 2.2 Å", "on_the_relaxed_bare_face": "each element's outermost atom lies at a depth of 0.0 Å for O and 1.7 Å for Mo", "hse06_gap_eV": 3.2, "r2scan_rvv10_gap_without_spin_orbit_coupling_eV": 2.25, "spin_orbit_coupling_included": true, "bare_ionisation_energy_eV": 9.57, "bare_electron_affinity_eV": 6.37}, "film": {"formula": "Sb2S3", "space_group": "Pnma", "lattice_lengths_A": [11.443, 3.839, 11.22], "face": "(100)", "cells_in_the_ending": 1, "outer_planes_before_relaxing": "S, SbS at 0.8 Å, SbS at 1.9 Å, SbS at 2.8 Å", "on_the_relaxed_bare_face": "each element's outermost atom lies at a depth of 0.0 Å for S and 0.7 Å for Sb", "note": "The lattice lengths are the unstrained crystal's, and the bare levels the strained film's.", "hse06_gap_eV": 1.78, "r2scan_rvv10_gap_without_spin_orbit_coupling_eV": 1.47, "spin_orbit_coupling_included": true, "bare_ionisation_energy_eV": 5.79, "bare_electron_affinity_eV": 4.0}, "fit": "1 cell of Sb₂S₃(100) on 3 of MoO₃(100), with [010] along [001], in 43.2 Å² and 112 atoms; the film is strained by +1.6% and −1.4% in the plane and +0.0% along its normal", "values": {"valence_offset_eV": 2.87, "conduction_offset_eV": 1.45, "work_of_separation_J_per_m2": 0.2, "shortest_distance_across_A": 3.0, "interface_dipole_eV": -0.92, "alignment": "staggered (type II), with the lower conduction edge in MoO₃ and the higher valence edge in Sb₂S₃"}, "standard_errors": {"valence_offset_eV": 0.2, "conduction_offset_eV": 0.2, "interface_dipole_eV": 0.2}, "definitions": {"valence_offset_eV": "The film's valence edge less the substrate's.", "conduction_offset_eV": "The film's conduction edge less the substrate's.", "work_of_separation_J_per_m2": "The energy to part the interface into two relaxed slabs, with the film still strained.", "shortest_distance_across_A": "The shortest distance between an atom of the substrate and one of the film.", "interface_dipole_eV": "How far joining raises the film's levels against the substrate's, from where a common vacuum level puts them.", "standard_errors": "Rough allowances for tied endings, a field in a slab, charge in r²SCAN's bands or a semimetal's gap on the k-mesh. They aren't statistical, and leave out the method's own error."}, "search": ["the learned potential PET-MAD, with D3's dispersion, relaxed 32 placings, and has a work of separation of 0.32 J/m² for this one", "MoO₃ ends, before relaxing and in one cell of its face, in O, MoO at 1.8 Å, O at 2.2 Å", "Sb₂S₃ ends, before relaxing and in one cell of its face, in S, SbS at 0.8 Å, SbS at 1.9 Å, SbS at 2.8 Å"], "other_endings": [], "bonding": "shortest distance across 3.00 Å (Sb–O, the film's atom first); contacts within 1.17 times their covalent radii and 0.7 Å of both atoms' shortest: none", "structure": {"cell_A": [[0.0, 3.901, 0.0], [-11.061, 0.0, 0.0], [0.0, 0.0, 57.6]], "symbols": "O Mo O O O O Mo O O Mo O O O O Mo O O Mo O O O O Mo O O Mo O O O O Mo O O Mo O O O O Mo O O Mo O O O O Mo O O Mo O O O O Mo O O Mo O O O O Mo O O Mo O O O O Mo O S Sb S S Sb Sb S S Sb S S Sb S S Sb Sb S S Sb S S Sb S S Sb Sb S S Sb S S Sb S S Sb Sb S S Sb S", "substrate_atoms": 72, "positions_from_the_learned_potential_A": [[-6.45, 0.11, 6.85], [-6.45, 0.28, 8.51], [-6.46, 2.02, 8.72], [-4.61, 3.89, 9.05], [-6.46, 0.0, 10.89], [-4.61, 1.88, 11.19], [-4.61, 3.61, 11.41], [-4.61, 3.77, 13.08], [-6.45, 1.82, 13.67], [-6.45, 1.65, 15.34], [-6.45, 3.82, 15.56], [-4.61, 1.95, 15.87], [-6.45, 1.95, 17.69], [-4.61, 0.08, 18.0], [-4.61, 2.25, 18.22], [-4.61, 2.08, 19.89], [-6.45, 0.13, 20.48], [-6.45, 0.27, 22.14], [-6.46, 2.0, 22.4], [-4.61, 3.88, 22.69], [-6.47, 3.88, 24.63], [-4.62, 1.86, 24.92], [-4.61, 3.59, 25.15], [-4.63, 3.75, 26.81], [-2.77, 0.11, 6.85], [-2.77, 0.28, 8.51], [-2.77, 2.02, 8.72], [-0.93, 3.89, 9.05], [-2.77, 0.0, 10.89], [-0.93, 1.88, 11.19], [-0.92, 3.61, 11.41], [-0.92, 3.77, 13.08], [-2.77, 1.82, 13.67], [-2.77, 1.65, 15.34], [-2.77, 3.82, 15.56], [-0.92, 1.95, 15.87], [-2.77, 1.95, 17.69], [-0.92, 0.08, 18.0], [-0.92, 2.25, 18.22], [-0.92, 2.08, 19.89], [-2.77, 0.13, 20.48], [-2.76, 0.27, 22.14], [-2.76, 2.0, 22.4], [-0.92, 3.88, 22.71], [-2.76, 3.88, 24.64], [-0.91, 1.86, 24.93], [-0.92, 3.6, 25.16], [-0.91, 3.76, 26.83], [-10.14, 0.11, 6.85], [-10.14, 0.28, 8.51], [-10.14, 2.02, 8.72], [-8.3, 3.89, 9.05], [-10.14, 0.0, 10.89], [-8.3, 1.88, 11.19], [-8.3, 3.61, 11.41], [-8.3, 3.77, 13.08], [-10.14, 1.82, 13.67], [-10.14, 1.65, 15.34], [-10.14, 3.82, 15.56], [-8.3, 1.95, 15.87], [-10.14, 1.95, 17.69], [-8.3, 0.08, 18.0], [-8.3, 2.25, 18.22], [-8.3, 2.08, 19.89], [-10.14, 0.13, 20.48], [-10.14, 0.27, 22.14], [-10.14, 2.0, 22.4], [-8.3, 3.88, 22.69], [-10.13, 3.88, 24.63], [-8.3, 1.86, 24.94], [-8.29, 3.58, 25.15], [-8.28, 3.76, 26.83], [-0.58, 3.76, 50.75], [-2.2, 1.82, 50.08], [-8.82, 1.81, 49.98], [-4.07, 3.76, 48.93], [-9.9, 3.76, 48.78], [-6.19, 1.81, 48.11], [-1.32, 1.81, 47.8], [-7.52, 3.76, 47.06], [-3.03, 3.77, 46.7], [-4.78, 1.81, 46.04], [-10.26, 3.77, 45.03], [-8.54, 1.84, 44.39], [-1.94, 1.81, 44.1], [-6.79, 3.76, 43.26], [-0.71, 3.77, 43.0], [-4.55, 1.83, 42.39], [-9.52, 1.83, 42.13], [-3.31, 3.78, 41.29], [-7.78, 3.76, 41.0], [-6.06, 1.83, 40.36], [-0.53, 3.78, 39.31], [-2.25, 1.8, 38.68], [-8.85, 1.84, 38.38], [-4.0, 3.78, 37.54], [-10.07, 3.79, 37.27], [-6.24, 1.82, 36.67], [-1.27, 1.82, 36.4], [-7.47, 3.77, 35.56], [-3.01, 3.8, 35.27], [-4.73, 1.82, 34.63], [-10.36, 3.75, 33.64], [-8.61, 1.8, 32.96], [-2.04, 1.79, 32.63], [-6.9, 3.75, 31.9], [-0.72, 3.75, 31.56], [-4.45, 1.8, 30.91], [-9.69, 1.79, 30.76], [-3.34, 3.75, 29.75], [-7.76, 3.75, 29.6], [-6.16, 1.79, 28.93]], "relaxed_positions_A": [[-6.45, 0.11, 6.85], [-6.45, 0.28, 8.51], [-6.46, 2.02, 8.72], [-4.61, 3.89, 9.05], [-6.46, 0.0, 10.89], [-4.61, 1.88, 11.19], [-4.61, 3.61, 11.41], [-4.61, 3.77, 13.08], [-6.45, 1.82, 13.67], [-6.45, 1.65, 15.34], [-6.45, 3.82, 15.56], [-4.61, 1.95, 15.87], [-6.45, 1.95, 17.69], [-4.61, 0.08, 18.0], [-4.61, 2.25, 18.22], [-4.61, 2.08, 19.89], [-6.45, 0.13, 20.48], [-6.45, 0.3, 22.14], [-6.45, 2.03, 22.36], [-4.6, 3.91, 22.67], [-6.45, 3.89, 24.49], [-4.61, 1.87, 24.82], [-4.6, 3.61, 25.04], [-4.62, 3.78, 26.69], [-2.77, 0.11, 6.85], [-2.77, 0.28, 8.51], [-2.77, 2.02, 8.72], [-0.93, 3.89, 9.05], [-2.77, 0.0, 10.89], [-0.93, 1.88, 11.19], [-0.92, 3.61, 11.41], [-0.92, 3.77, 13.08], [-2.77, 1.82, 13.67], [-2.77, 1.65, 15.34], [-2.77, 3.82, 15.56], [-0.92, 1.95, 15.87], [-2.77, 1.95, 17.69], [-0.92, 0.08, 18.0], [-0.92, 2.25, 18.22], [-0.92, 2.08, 19.89], [-2.77, 0.13, 20.48], [-2.76, 0.3, 22.14], [-2.76, 2.03, 22.37], [-0.92, 3.91, 22.68], [-2.75, 3.89, 24.51], [-0.91, 1.87, 24.84], [-0.91, 3.61, 25.05], [-0.89, 3.78, 26.71], [-10.14, 0.11, 6.85], [-10.14, 0.28, 8.51], [-10.14, 2.02, 8.72], [-8.3, 3.89, 9.05], [-10.14, 0.0, 10.89], [-8.3, 1.88, 11.19], [-8.3, 3.61, 11.41], [-8.3, 3.77, 13.08], [-10.14, 1.82, 13.67], [-10.14, 1.65, 15.34], [-10.14, 3.82, 15.56], [-8.3, 1.95, 15.87], [-10.14, 1.95, 17.69], [-8.3, 0.08, 18.0], [-8.3, 2.25, 18.22], [-8.3, 2.08, 19.89], [-10.14, 0.13, 20.48], [-10.14, 0.3, 22.14], [-10.14, 2.03, 22.36], [-8.29, 3.91, 22.68], [-10.13, 3.89, 24.5], [-8.29, 1.87, 24.82], [-8.29, 3.61, 25.01], [-8.29, 3.79, 26.68], [-0.65, 3.76, 50.77], [-2.27, 1.81, 50.1], [-8.89, 1.8, 50.0], [-4.14, 3.75, 48.95], [-9.97, 3.76, 48.8], [-6.26, 1.81, 48.13], [-1.39, 1.8, 47.82], [-7.58, 3.75, 47.08], [-3.1, 3.76, 46.72], [-4.85, 1.81, 46.06], [-10.32, 3.77, 45.05], [-8.61, 1.84, 44.41], [-2.01, 1.81, 44.12], [-6.86, 3.76, 43.28], [-0.78, 3.76, 43.02], [-4.61, 1.83, 42.41], [-9.59, 1.82, 42.15], [-3.38, 3.77, 41.31], [-7.84, 3.75, 41.02], [-6.13, 1.82, 40.38], [-0.59, 3.77, 39.33], [-2.31, 1.79, 38.7], [-8.92, 1.83, 38.4], [-4.06, 3.77, 37.56], [-10.14, 3.78, 37.29], [-6.3, 1.81, 36.69], [-1.34, 1.81, 36.42], [-7.54, 3.76, 35.58], [-3.07, 3.8, 35.29], [-4.8, 1.82, 34.65], [-10.37, 3.75, 33.65], [-8.61, 1.8, 33.0], [-2.06, 1.8, 32.64], [-6.87, 3.75, 31.9], [-0.74, 3.75, 31.6], [-4.45, 1.8, 30.87], [-9.65, 1.8, 30.77], [-3.31, 3.75, 29.72], [-7.79, 3.75, 29.64], [-6.18, 1.8, 28.9]], "largest_force_eV_per_A": 0.075}, "notes_on_the_results": {"warnings": ["In r²SCAN's narrower gaps the two crystals' bands overlap, so charge that passes between them may make the offsets too small."]}, "run_times": ["structure search with the learned potential PET-MAD and D3 (112 atoms): 389 s on 16 vCPUs (AMD EPYC).", "r²SCAN+rVV10 potentials and edges of a bulk crystal in our DFT code, 2 runs (16 to 20 atoms): 6 s each on 16 vCPUs (AMD EPYC).", "HSE06 band edges of a bulk crystal in our DFT code, 2 runs (16 to 20 atoms): 13 to 18 s each on 16 vCPUs (AMD EPYC, Intel Xeon).", "r²SCAN+rVV10 relaxation of a slab in our DFT code, 3 runs (40 to 112 atoms): 32 to 686 s each on 16 vCPUs (AMD EPYC).", "r²SCAN+rVV10 single point of a slab in our DFT code, 3 runs (40 to 112 atoms): 18 to 127 s each on 16 vCPUs (AMD EPYC, Intel Xeon)."]}